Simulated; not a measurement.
{"formula": "CaZr2F10", "space_group": "C2/c", "property": "Bader charges", "method": {"name": "r²SCAN, with Bader's analysis of the density", "program": "our DFT code", "known_error": "In our tests on over 100 crystals, our DFT code's and VASP's mean charges of an element differed by 0.01 e in the median, and by about 0.3 e at most, in perchlorates, where our DFT code's match a calculation with all the electrons."}, "notes": ["A Bader charge is not an oxidation state: in a salt it's usually smaller, and in an alloy it also counts how the atoms share the space.", "Our own script averages the atoms' charges, and gives any maximum of the density on a bond between two like atoms of a non-metal or metalloid to those atoms.", "The remaining notes are on the crystal's structure and ground state.", "The gap of a halide in r²SCAN is typically 25 to 35% too narrow, by our tests."], "structure": {"cell": {"a": 5.582, "b": 15.822, "c": 8.809, "beta": 106.37}, "sites": [["Ca", "4e", 0, 0.0709, 0.25], ["Zr", "8f", 0.1821, 0.3508, 0.0742], ["F", "4e", 0, 0.3245, 0.25], ["F", "4e", 0, 0.8101, 0.25], ["F", "8f", 0.1206, 0.2167, 0.0673], ["F", "8f", 0.1529, 0.3654, 0.5786], ["F", "8f", 0.1883, 0.0656, 0.0546], ["F", "8f", 0.2389, 0.4551, 0.2064]], "relaxed_in": "r²SCAN", "starting_structure": "a guess, made by putting other elements into another crystal's structure, and relaxing or resizing it with learned potentials"}, "values": {"mean_charges_e": {"Ca": 1.74, "Zr": 2.9, "F": -0.75}, "mean_basin_volumes_Å3": {"Ca": 12.2, "Zr": 9.7, "F": 15.5}}, "ground_state": {"method": "r²SCAN", "program": "our DFT code", "energy_above_hull_meV_per_atom": 36, "magnetic_order": "none"}, "run_times": {"this_property": ["Our DFT code, r²SCAN single point with Bader charges (26 atoms, 120 k-points): 18 s on 16 vCPUs (AMD EPYC)."]}}